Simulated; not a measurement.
{"formula": "BaLa2Ni9", "space_group": "R-3m", "property": "magnetocrystalline anisotropy and orbital moments", "method": {"name": "r²SCAN with spin–orbit coupling, in the projected form, by second variation, summed by tetrahedra, without the spins' canting", "program": "dft", "known_error": "On 20 ferromagnetic metals in our tests, given their measured structures and orders, it had the measured easy direction for 16 and the anisotropy constant within a factor of two for 10, but another order can reverse its sign. r²SCAN has no unique form for spins that can tilt. On 60 random magnets with small cells, in the DFT code but with smearing, older PAW data and coarser k-meshes, the spin–orbit part in its multicollinear form, which we trust less, differed from the projected form's by a median of 21%, and had the other sign for 6."}, "notes": ["The anisotropy is for 0 K, and includes the dipolar energy. We haven't tested the orbital moments against measurements.", "An element's sites are numbered as they come in the structure."], "caution": "The crystal's structure or ground state is in some doubt; see the notes after the results.", "values": {"anisotropy_constant_MJ_per_m3": 0.091, "anisotropy_energy_meV_per_magnetic_atom": 0.013, "easy_axis": "c", "direction_is_clear_of_the_k_point_error": true, "spin_magnetisation_T": 0.1, "orbital_moments_μB": {"spins along c": {"Ba": -0.003, "La": -0.004, "Ni1": 0.007, "Ni2": 0.027, "Ni3": 0.015}, "spins along a": {"Ba": -0.001, "La": -0.004, "Ni1": 0.004, "Ni2": 0.037, "Ni3": 0.016}}}, "structure": {"cell": {"a": 5.104, "c": 24.54}, "sites": [["Ba", "3a", 0, 0, 0], ["La", "6c", 0, 0, 0.1371], ["Ni", "3b", 0, 0, 0.5], ["Ni", "6c", 0, 0, 0.3317], ["Ni", "18h", 0.1674, 0.8326, 0.2521]], "relaxed_in": "r²SCAN", "starting_structure": "a guess, made by putting other elements into a known structure and scaling its cell"}, "ground_state": {"method": "r²SCAN", "program": "dft", "energy_above_hull_meV_per_atom": 121, "magnetic_order": "ferromagnetic", "kind_of_order_is_decided_in_this_method": false}, "notes_on_the_results": {"notes": ["Spin–orbit coupling is added to the collinear state by second variation. In r²SCAN the spin moments within atomic spheres are Ba −0.04, La −0.06, Ni1 0.08, Ni2 0.42, Ni3 0.22 μB.", "The easy axis is c. Spins at right angles to it, along a, cost 0.0131 meV per magnetic atom more, so K = 0.091 MJ/m³, to within about 0.018 from the k-points and how they are summed.", "In meV per magnetic atom, the energy along a less that along c is made of +0.0077 from spin–orbit coupling in second variation with smearing, +0.0053 from removing the smearing and +0.0001 from the dipolar fields between the atoms (without a sample's shape). Half the change in each element's spin–orbit energy is Ba +0.0034, La −0.0006, Ni +0.0051. That splits what two elements cause together equally between them, and would add up to the first part if second order were exact. The shares leave out what removing the smearing adds, so they are at best a rough guide to which element causes the anisotropy.", "Orbital moments are means over a site's atoms, projected on orthogonalised (Löwdin) atomic orbitals, in second variation, and positive where parallel to the atom's spin.", "The anisotropy field 2|K|/M would be 2.35 T and the hardness 3.46, but no field, magnetic hardness or energy product is given as a value where μ₀M is under 0.2 T.", "The dipolar part is summed over the spin density of the run without spin–orbit coupling. It leaves out each atom's field on itself, taking an atom to be all the points that lie nearest to it.", "In its projected form, r²SCAN sees the spin density only along the direction that is being tested, so a tilt of the spins away from that direction has no exchange field. Symmetry lets the spins cant when they lie along some of these directions. The projected form leaves out the energy of that canting, which can exceed the whole anisotropy, and reverse its sign.", "The finest k-mesh has 2,048 points. The directions' energies are summed on it by tetrahedra, which have no smearing but converge more slowly with the k-mesh. The density, the spin and orbital moments and the elements' shares have a Gaussian smearing of 0.1 eV. The PAW data and the cutoff, of 528 eV, are the defaults of the DFT code.", "The remaining notes are on the crystal's structure and ground state.", "The magnetic order is undecided, since the lowest states are too close to rank with confidence. DFT often gives a metal weak moments that the real one lacks, so this one's may not be real."]}, "run_times": {"this_property": ["r²SCAN single point (12 atoms, 256 k-points, spin-polarised): 29 s on 4 vCPUs (Intel Xeon).", "NumPy and SciPy, dipolar sum over the spin density: 6 s on 4 vCPUs (Intel Xeon).", "r²SCAN single point with force-theorem magnetic anisotropy, continued from the converged state (12 atoms, 256 k-points, 2,048-point k-mesh for the non-self-consistent bands, spin-polarised): 5.2 min on 4 vCPUs (Intel Xeon).", "Together these used 23 vCPU-minutes."]}}